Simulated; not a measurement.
{"formula": "VIr3In2", "space_group": "P4/mmm", "property": "orbital make-up of the electronic states", "method": {"name": "r²SCAN, with Löwdin's projections of the states", "program": "our DFT code", "known_error": "In our tests on 61 crystals, our DFT code and VASP agreed within 0.05 eV on a centre and 1 point on a share nine times in ten, but another choice of orbitals often changes a share by 10 to 60% of itself, and typically moves a centre by 0.1 eV, or by 0.3 for an early metal's d and 0.7 for a metal's p."}, "notes": ["Our DFT code projects the states on free atoms' orbitals, made orthogonal by Löwdin's method, and our own script averages over energy, so counts and shares are approximate.", "A shell's centre is the mean energy of the middle 80% of its filled states, over all its element's atoms, and its marks are the means around their 10% and 90% points. Its count includes its share of the bonds, so a formally empty shell has one too.", "Energies are from the Fermi level, and states are counted down to −12 eV, or −17 for V 3d, In 5s and In 5p. A shell may have gaps between its marks, so its centre is a mean and needn't be a level. Weight in a distant band can pull a mark far out, and the centre too.", "Densities of states are of both spins, and are converged to about 5%, except beside narrow peaks and in dips. Those at the Fermi level are averaged over about 0.1 eV, so beside a steep edge they take in its tail.", "The rest of the states lies in shells that aren't named, such as most elements' outer s, or in no orbital, as between the atoms. Most metals' empty p shells aren't projected on, so their neighbours' counts and shares take in part of that weight.", "These states are calculated without spin–orbit coupling, which would split In 5p and Ir 5d.", "The remaining notes are on the crystal's structure and ground state.", "r²SCAN can give a metal moments that are too large, or that the real one lacks, and can choose the wrong order."], "caution": "The crystal's structure or ground state is in some doubt; see the notes after the results.", "structure": {"cell": {"a": 2.938, "c": 10.974}, "sites": [["V", "1a", 0, 0, 0], ["Ir", "1d", 0.5, 0.5, 0.5], ["Ir", "2h", 0.5, 0.5, 0.1447], ["In", "2g", 0, 0, 0.328]], "relaxed_in": "r²SCAN", "starting_structure": "a guess, made by putting other elements into a known structure and scaling its cell"}, "values": {"filled_shells": {"V 3d": {"electrons_per_atom": 3.7, "centre_eV": -2.73, "lower_mark_eV": -5.1, "upper_mark_eV": -0.3}, "Ir 5d": {"electrons_per_atom": 8.1, "centre_eV": -2.97, "lower_mark_eV": -5.2, "upper_mark_eV": -1.0}, "In 5s": {"electrons_per_atom": 1.0, "centre_eV": -7.17, "lower_mark_eV": -10.2, "upper_mark_eV": -3.2}, "In 5p": {"electrons_per_atom": 2.2, "centre_eV": -4.64, "lower_mark_eV": -8.7, "upper_mark_eV": -1.3}}, "states_at_the_fermi_level_per_eV_per_atom": 0.52, "mean_states_per_eV_per_atom_in_ranges_from_the_fermi_level": {"−1.5 to 0 eV": 0.8, "−0.3 to 0 eV": 0.51, "0 to 0.3 eV": 0.51, "0 to 1.5 eV": 0.67}, "shares_at_the_fermi_level_percent": {"Ir 5d": 44, "V 3d": 37, "In 5p": 9, "In 5s": 2, "the rest": 8}, "states_at_the_fermi_level_per_eV_per_atom_of_its_element": {"V 3d": 1.16, "Ir 5d": 0.46, "In 5s": 0.028, "In 5p": 0.14}}, "ground_state": {"method": "r²SCAN", "program": "our DFT code", "energy_above_hull_meV_per_atom": 138, "magnetic_order": "antiferromagnetic", "kind_of_order_is_decided_in_this_method": false}, "notes_on_the_results": {"notes": ["Within 1.5 eV of the Fermi level the density of states, per eV and atom and averaged over about 0.1 eV, is highest (1.29) at −1.30 eV. Within 1.5 eV of the Fermi level it is lowest (0.49) at +0.30 eV.", "The remaining notes are on the crystal's structure and ground state.", "The crystal's relaxation moved far from the starting structure.", "The magnetic order is undecided, since the lowest states are too close to rank with confidence."]}, "run_times": {"this_property": ["Our DFT code, r²SCAN single point with density of states (12 atoms, 432 k-points, 1,452-point k-mesh for the density of states, spin-polarised): 29 s on 16 vCPUs (AMD EPYC)."]}}